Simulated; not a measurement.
{"material": "Amm2 BaTiO₃(100) on P-4m2 HgCdTe₂(001) [zincblende (100)]", "family": "junctions of semiconductors and insulators", "design": {"substrate": "HgCdTe2", "film": "BaTiO3 Amm2", "fit": 1}, "method": "One abrupt interface between two stoichiometric slabs in vacuum, at 0 K, with the film strained to the substrate. Indices are on the axes of each space group's standard setting. Each crystal was relaxed beforehand in r²SCAN+rVV10 in VASP. The learned potential PET-MAD ranked its faces and endings, and with D3 chose the arrangement, and but for magnetic metals and some other magnets set the film's thinning and inner displacements and each slab's far face, which DFT holds as they are. r²SCAN+rVV10 in our DFT code (PAW, 480 eV, dipole correction) relaxed up to 6 Å on each side of the interface, and the same atoms of each slab alone, for up to three pairs of endings. The values are those of the pair with the highest work of separation less the cost of its two cuts, which is the potential's less what the bare slabs gain in DFT. Band edges are those of the unstrained bulk crystals in HSE06, plus any spin–orbit shift from r²SCAN in VASP, lined up by the atoms' potentials in each slab's middle, and followed to the interface along any field there.", "check_against_measurements": {"summary": "The valence offsets were compared with published measurements on 103 pairs, whatever face was measured, and the conduction offsets on 40, many of them derived from measured gaps. They were 0.91 and 0.93 eV off (root mean square). Half of the valence offsets were within 0.38 eV, but 19 missed by over 1 eV, and the worst by 3.9 eV. Sorted afterwards, those with a face that is said to be made neutral by a partly filled plane, or with a warning of a field, did no better than predicting no change, and those with a gap of over 6 eV were about 1.2 eV off. The work and the dipole are unchecked. About a fifth of the library was added after this comparison: most of its magnets, ordered alloys and semimetals, every crystal of over 24 atoms, and those with Pr, Nd or a noble gas.", "properties": {"valence offset": {"bar": "missed, with a mean error in a change of 0.92 eV, against a bar of 0.35 and 1.76 for predicting no change", "least_change_taken_as_resolved": "0.95 eV"}, "conduction offset": {"bar": "missed, with a mean error in a change of 0.70 eV, against a bar of 0.35 and 1.42 for predicting no change", "least_change_taken_as_resolved": "0.95 eV"}}}, "warnings": ["Spin–orbit coupling may close or invert HgCdTe₂'s gap, which these edges don't allow for, so they may be out by a few tenths of an eV.", "Under this face, HgCdTe₂'s ordered cell has planes with unlike shares of Hg and Cd, where a random alloy's are alike. So its bare levels and the values belong to this ordering and ending, and needn't be the alloy's.", "HgCdTe₂ is a small ordered cell, which stands for a crystal whose mixed atoms are usually disordered. Its gap and band edges may differ from a random one's by a few tenths of an eV.", "Nothing tests how far the two crystals would react in time, or whether this interface could be grown. Other faces, endings or oxygen contents can give very different values."], "caution": "Some of these results are doubtful; see the notes after them.", "substrate": {"formula": "HgCdTe2", "space_group": "P-4m2", "lattice_lengths_A": [4.609, 4.609, 6.555], "face": "(001)", "cells_in_the_ending": 2, "outer_planes_before_relaxing": "Hg, Te₂ at 1.6 Å", "on_the_relaxed_bare_face": "each element's outermost atom lies at a depth of 0.0 Å for Hg, 0.1 Å for Te and 1.8 Å for Cd", "hse06_gap_eV": 0.43, "r2scan_rvv10_gap_without_spin_orbit_coupling_eV": 0.29, "spin_orbit_coupling_included": true, "bare_ionisation_energy_eV": 5.07, "bare_electron_affinity_eV": 4.63}, "film": {"formula": "BaTiO3", "space_group": "Amm2", "lattice_lengths_A": [3.972, 5.668, 5.683], "face": "(100)", "cells_in_the_ending": 1, "outer_planes_before_relaxing": "TiO₂, BaO at 2.0 Å", "on_the_relaxed_bare_face": "each element's outermost atom lies at a depth of 0.0 Å for O, 0.1 Å for Ti and 1.8 Å for Ba", "note": "The lattice lengths are the unstrained crystal's, and the bare levels the strained film's.", "hse06_gap_eV": 3.52, "r2scan_rvv10_gap_without_spin_orbit_coupling_eV": 2.44, "spin_orbit_coupling_included": true, "bare_ionisation_energy_eV": 7.39, "bare_electron_affinity_eV": 3.87}, "fit": "5 cells of BaTiO₃(100) on 4 of HgCdTe₂(001), with [031] along [010], in 85.0 Å² and 189 atoms; the film is strained by +2.9% and +2.6% in the plane and −1.5% along its normal", "values": {"valence_offset_eV": -2.18, "conduction_offset_eV": 0.9, "work_of_separation_J_per_m2": 0.39, "shortest_distance_across_A": 2.65, "interface_dipole_eV": 0.14, "alignment": "straddling (type I), with the lower conduction edge in HgCdTe₂ and the higher valence edge in HgCdTe₂"}, "standard_errors": {"valence_offset_eV": 0.81, "conduction_offset_eV": 0.81, "interface_dipole_eV": 0.82, "shortest_distance_across_A": 0.22}, "definitions": {"valence_offset_eV": "The film's valence edge less the substrate's.", "conduction_offset_eV": "The film's conduction edge less the substrate's.", "work_of_separation_J_per_m2": "The energy to part the interface into two relaxed slabs, with the film still strained.", "shortest_distance_across_A": "The shortest distance between an atom of the substrate and one of the film.", "interface_dipole_eV": "How far joining raises the film's levels against the substrate's, from where a common vacuum level puts them.", "standard_errors": "Rough allowances for tied endings, a field in a slab, charge in r²SCAN's bands or a semimetal's gap on the k-mesh. They aren't statistical, and leave out the method's own error."}, "search": ["the learned potential PET-MAD, with D3's dispersion, relaxed 32 placings of 2 pairs of endings, and has a work of separation of 0.39 J/m² for this one", "HgCdTe₂(001) is made neutral by a partly filled outer plane, and ends, before relaxing and in 2 cells of its face, in Hg, Te₂ at 1.6 Å", "BaTiO₃ ends, before relaxing and in one cell of its face, in TiO₂, BaO at 2.0 Å", "HgCdTe₂'s indices are on its ordered cell's axes, and its (001) is the (100) face of its parent zincblende"], "other_endings": ["in the same DFT with BaTiO₃ ending in BaO, TiO₂ at 2.0 Å, which ranks 0.00 J/m² behind: valence offset −0.55 eV, conduction offset +2.53 eV, dipole −1.51 eV and work of separation 0.39 J/m², with a bare ionisation energy of 4.11 eV for BaTiO₃ and O–Hg nearest across (its joined cell's furthest atom, of Hg, moved 1.69 Å; less sure, for a field in a slab, charge in r²SCAN's own bands, a rearranged joined cell and a rearranged bare slab)", "another pair of endings ties with the first, in this ranking or in the potential's alone, so its values could have come first"], "bonding": "shortest distance across 2.65 Å (O–Hg, the film's atom first); contacts within 1.17 times their covalent radii and 0.7 Å of both atoms' shortest: Ti–Te 3.5 per nm² at 3.05–3.29 Å, Ti–Hg 1.2 per nm² at 3.19 Å", "structure": {"cell_A": [[0.0, 9.218, 0.0], [-9.218, 0.0, 0.0], [0.0, 0.0, 57.6]], "symbols": "Hg Te Te Cd Cd Te Te Hg Hg Te Te Cd Cd Te Te Hg Hg Te Te Cd Cd Te Te Hg Hg Te Te Cd Cd Te Te Hg Hg Te Te Cd Cd Te Te Hg Hg Te Te Cd Cd Te Te Hg Hg Te Te Cd Cd Te Te Hg Hg Te Te Cd Cd Te Te Hg Ba O Ti O O Ba O Ti O O Ba O Ti O O Ba O Ti O O Ba O Ti O O Ba O Ti O O Ba O Ti O O Ba O Ti O O Ba O Ti O O Ba O Ti O O Ba O Ti O O Ba O Ti O O Ba O Ti O O Ba O Ti O O Ba O Ti O O Ba O Ti O O Ba O Ti O O Ba O Ti O O Ba O Ti O O Ba O Ti O O Ba O Ti O O Ba O Ti O O Ba O Ti O O Ba O Ti O O Ba O Ti O O", "substrate_atoms": 64, "positions_from_the_learned_potential_A": [[-9.22, 0.0, 6.95], [-9.22, 6.58, 7.06], [-0.0, 2.63, 7.07], [-6.91, 2.3, 8.76], [-6.92, 6.9, 8.76], [-6.9, 4.6, 10.4], [-2.32, 4.6, 10.4], [0.0, 0.0, 12.04], [0.0, 4.61, 12.04], [-0.0, 6.91, 13.69], [0.0, 2.3, 13.69], [-6.91, 2.3, 15.32], [-6.91, 6.91, 15.32], [-6.91, 4.61, 16.95], [-2.3, 4.61, 16.95], [0.0, 0.0, 18.6], [0.0, 4.61, 18.6], [-0.0, 6.91, 20.24], [0.0, 2.3, 20.24], [-6.91, 2.3, 21.88], [-6.91, 6.91, 21.88], [-6.91, 4.61, 23.51], [-2.3, 4.61, 23.51], [0.0, 0.0, 25.15], [0.0, 4.61, 25.15], [-0.1, 6.89, 26.77], [-9.17, 2.33, 26.82], [-6.88, 2.38, 28.48], [-7.04, 7.03, 28.39], [-6.77, 4.78, 30.11], [-2.79, 4.49, 30.13], [-0.17, 4.63, 30.59], [-4.61, 4.61, 6.95], [-4.61, 1.98, 7.06], [-4.61, 7.24, 7.07], [-2.3, 6.91, 8.76], [-2.31, 2.3, 8.76], [-2.29, 9.21, 10.4], [-6.93, 9.21, 10.4], [-4.61, 4.61, 12.04], [-4.61, 0.0, 12.04], [-4.61, 2.3, 13.69], [-4.61, 6.91, 13.69], [-2.3, 6.91, 15.32], [-2.3, 2.3, 15.32], [-2.3, 0.0, 16.95], [-6.91, 0.0, 16.95], [-4.61, 4.61, 18.6], [-4.61, 0.0, 18.6], [-4.61, 2.3, 20.24], [-4.61, 6.91, 20.24], [-2.3, 6.91, 21.88], [-2.3, 2.3, 21.88], [-2.3, 0.0, 23.51], [-6.91, 0.0, 23.51], [-4.61, 4.61, 25.15], [-4.61, 0.0, 25.15], [-4.58, 2.29, 26.84], [-4.69, 6.92, 26.79], [-2.4, 6.77, 28.4], [-2.24, 2.23, 28.45], [-1.82, 9.03, 30.04], [-7.11, 0.07, 30.13], [-4.47, 9.11, 30.16], [-0.48, 5.15, 50.58], [-6.75, 6.14, 50.65], [-6.99, 6.06, 48.78], [-8.61, 7.0, 48.77], [-7.72, 4.33, 48.77], [-0.46, 5.16, 46.77], [-6.76, 6.13, 46.78], [-7.01, 6.05, 44.84], [-8.58, 7.0, 44.84], [-7.71, 4.36, 44.84], [-0.46, 5.16, 42.89], [-6.76, 6.13, 42.89], [-7.01, 6.05, 40.93], [-8.58, 7.0, 40.93], [-7.71, 4.36, 40.93], [-0.46, 5.16, 38.97], [-6.76, 6.13, 38.98], [-7.02, 6.04, 37.02], [-8.58, 6.98, 37.01], [-7.7, 4.34, 37.03], [-0.47, 5.21, 34.89], [-6.72, 6.09, 35.08], [-6.93, 5.86, 33.19], [-8.36, 6.87, 33.02], [-7.66, 4.22, 33.25], [-6.01, 3.3, 50.58], [-3.06, 4.3, 50.65], [-3.3, 4.22, 48.78], [-4.93, 5.15, 48.77], [-4.04, 2.49, 48.77], [-5.99, 3.31, 46.77], [-3.07, 4.29, 46.78], [-3.32, 4.2, 44.84], [-4.89, 5.16, 44.84], [-4.02, 2.52, 44.84], [-5.99, 3.32, 42.89], [-3.08, 4.29, 42.89], [-3.32, 4.2, 40.93], [-4.89, 5.16, 40.93], [-4.02, 2.52, 40.93], [-5.99, 3.32, 38.97], [-3.08, 4.29, 38.98], [-3.3, 4.23, 37.04], [-4.87, 5.16, 37.02], [-3.99, 2.54, 37.03], [-5.98, 3.3, 35.09], [-3.06, 4.29, 35.01], [-3.38, 4.17, 33.14], [-4.88, 5.15, 33.1], [-4.02, 2.52, 33.09], [-2.33, 1.46, 50.58], [-8.59, 2.45, 50.65], [-8.83, 2.37, 48.78], [-1.24, 3.31, 48.77], [-0.35, 0.64, 48.77], [-2.3, 1.47, 46.77], [-8.6, 2.45, 46.78], [-8.85, 2.36, 44.84], [-1.2, 3.31, 44.84], [-0.34, 0.67, 44.84], [-2.3, 1.47, 42.89], [-8.61, 2.45, 42.89], [-8.85, 2.36, 40.93], [-1.2, 3.31, 40.93], [-0.34, 0.67, 40.93], [-2.3, 1.47, 38.97], [-8.61, 2.45, 38.98], [-8.87, 2.35, 37.06], [-1.21, 3.32, 37.03], [-0.35, 0.66, 37.06], [-2.28, 1.54, 35.03], [-8.65, 2.39, 35.12], [-8.76, 2.3, 33.28], [-1.05, 3.28, 33.03], [-0.28, 0.62, 33.13], [-7.86, 8.83, 50.58], [-4.9, 0.61, 50.65], [-5.14, 0.53, 48.78], [-6.77, 1.47, 48.77], [-5.88, 8.02, 48.77], [-7.83, 8.85, 46.77], [-4.91, 0.6, 46.78], [-5.17, 0.52, 44.84], [-6.73, 1.47, 44.84], [-5.87, 8.05, 44.84], [-7.83, 8.85, 42.89], [-4.92, 0.6, 42.89], [-5.17, 0.52, 40.93], [-6.73, 1.47, 40.93], [-5.87, 8.05, 40.93], [-7.83, 8.85, 38.97], [-4.92, 0.6, 38.98], [-5.18, 0.5, 37.06], [-6.75, 1.45, 37.05], [-5.86, 8.03, 37.02], [-7.81, 8.75, 34.94], [-4.92, 0.67, 35.14], [-5.16, 0.59, 33.29], [-6.75, 1.51, 33.2], [-5.74, 8.14, 33.17], [-4.17, 6.99, 50.58], [-1.22, 7.98, 50.65], [-1.46, 7.9, 48.78], [-3.08, 8.84, 48.77], [-2.19, 6.17, 48.77], [-4.15, 7.0, 46.77], [-1.23, 7.98, 46.78], [-1.48, 7.89, 44.84], [-3.05, 8.85, 44.84], [-2.18, 6.2, 44.84], [-4.14, 7.0, 42.89], [-1.23, 7.98, 42.89], [-1.48, 7.89, 40.93], [-3.05, 8.85, 40.93], [-2.18, 6.2, 40.93], [-4.14, 7.0, 38.97], [-1.23, 7.98, 38.98], [-1.48, 7.91, 37.02], [-3.06, 8.84, 37.03], [-2.16, 6.2, 37.01], [-4.12, 7.0, 34.96], [-1.23, 8.02, 35.07], [-1.55, 8.1, 33.17], [-3.1, 8.99, 33.22], [-2.09, 6.41, 33.03]], "relaxed_positions_A": [[-9.22, 0.0, 6.95], [-9.22, 6.58, 7.06], [-0.0, 2.63, 7.07], [-6.91, 2.3, 8.76], [-6.92, 6.9, 8.76], [-6.9, 4.6, 10.4], [-2.32, 4.6, 10.4], [0.0, 0.0, 12.04], [0.0, 4.61, 12.04], [0.0, 6.91, 13.69], [0.0, 2.3, 13.69], [-6.91, 2.3, 15.32], [-6.91, 6.91, 15.32], [-6.91, 4.61, 16.95], [-2.3, 4.61, 16.95], [0.0, 0.0, 18.6], [0.0, 4.61, 18.6], [0.0, 6.91, 20.24], [0.0, 2.3, 20.24], [-6.91, 2.3, 21.88], [-6.91, 6.91, 21.88], [-6.91, 4.61, 23.51], [-2.3, 4.61, 23.51], [0.0, 0.0, 25.15], [0.0, 4.61, 25.15], [-0.08, 6.89, 26.76], [-9.22, 2.33, 26.8], [-6.92, 2.36, 28.46], [-7.02, 6.96, 28.39], [-6.78, 4.74, 30.12], [-2.8, 4.55, 30.12], [-0.18, 4.64, 30.78], [-4.61, 4.61, 6.95], [-4.61, 1.98, 7.06], [-4.61, 7.24, 7.07], [-2.3, 6.91, 8.76], [-2.31, 2.3, 8.76], [-2.29, 9.21, 10.4], [-6.93, 9.21, 10.4], [-4.61, 4.61, 12.04], [-4.61, 0.0, 12.04], [-4.61, 2.3, 13.69], [-4.61, 6.91, 13.69], [-2.3, 6.91, 15.32], [-2.3, 2.3, 15.32], [-2.3, 0.0, 16.95], [-6.91, 0.0, 16.95], [-4.61, 4.61, 18.6], [-4.61, 0.0, 18.6], [-4.61, 2.3, 20.24], [-4.61, 6.91, 20.24], [-2.3, 6.91, 21.88], [-2.3, 2.3, 21.88], [-2.3, 0.0, 23.51], [-6.91, 0.0, 23.51], [-4.61, 4.61, 25.15], [-4.61, 0.0, 25.15], [-4.6, 2.29, 26.83], [-4.67, 6.92, 26.79], [-2.37, 6.83, 28.42], [-2.27, 2.29, 28.48], [-1.87, 9.1, 30.07], [-7.2, 0.04, 30.08], [-4.54, 9.11, 30.19], [-0.46, 5.15, 50.55], [-6.72, 6.14, 50.62], [-6.96, 6.06, 48.75], [-8.59, 7.0, 48.74], [-7.7, 4.33, 48.74], [-0.43, 5.16, 46.74], [-6.73, 6.14, 46.75], [-6.98, 6.05, 44.81], [-8.55, 7.0, 44.81], [-7.68, 4.36, 44.81], [-0.43, 5.16, 42.86], [-6.74, 6.13, 42.86], [-6.98, 6.05, 40.9], [-8.55, 7.0, 40.9], [-7.68, 4.36, 40.9], [-0.43, 5.16, 38.95], [-6.74, 6.13, 38.95], [-6.99, 6.04, 37.0], [-8.56, 6.99, 36.99], [-7.68, 4.35, 37.0], [-0.44, 5.18, 34.88], [-6.7, 6.13, 35.06], [-6.93, 5.92, 33.18], [-8.4, 6.89, 33.02], [-7.61, 4.27, 33.25], [-5.99, 3.31, 50.55], [-3.03, 4.3, 50.62], [-3.27, 4.22, 48.75], [-4.9, 5.16, 48.74], [-4.01, 2.49, 48.74], [-5.96, 3.32, 46.74], [-3.05, 4.29, 46.75], [-3.3, 4.21, 44.81], [-4.86, 5.16, 44.81], [-4.0, 2.52, 44.81], [-5.96, 3.32, 42.86], [-3.05, 4.29, 42.86], [-3.3, 4.21, 40.9], [-4.86, 5.16, 40.9], [-4.0, 2.52, 40.9], [-5.96, 3.32, 38.95], [-3.05, 4.29, 38.95], [-3.27, 4.23, 37.01], [-4.85, 5.16, 36.99], [-3.97, 2.53, 37.0], [-5.94, 3.32, 35.05], [-3.02, 4.29, 34.97], [-3.37, 4.22, 33.1], [-4.87, 5.18, 33.11], [-3.98, 2.54, 33.05], [-2.3, 1.46, 50.55], [-8.56, 2.46, 50.62], [-8.8, 2.37, 48.75], [-1.21, 3.31, 48.74], [-0.32, 0.65, 48.74], [-2.28, 1.47, 46.74], [-8.58, 2.45, 46.75], [-8.83, 2.36, 44.81], [-1.18, 3.32, 44.81], [-0.31, 0.67, 44.81], [-2.28, 1.47, 42.86], [-8.58, 2.45, 42.86], [-8.83, 2.36, 40.9], [-1.18, 3.32, 40.9], [-0.31, 0.67, 40.9], [-2.28, 1.47, 38.95], [-8.58, 2.45, 38.95], [-8.84, 2.35, 37.03], [-1.19, 3.32, 37.0], [-0.32, 0.66, 37.02], [-2.25, 1.55, 34.97], [-8.61, 2.4, 35.08], [-8.7, 2.26, 33.25], [-0.95, 3.3, 32.94], [-0.25, 0.61, 33.14], [-7.83, 8.84, 50.55], [-4.88, 0.61, 50.62], [-5.12, 0.53, 48.75], [-6.74, 1.47, 48.74], [-5.86, 8.02, 48.74], [-7.81, 8.85, 46.74], [-4.89, 0.61, 46.75], [-5.14, 0.52, 44.81], [-6.71, 1.47, 44.81], [-5.84, 8.05, 44.81], [-7.81, 8.85, 42.86], [-4.89, 0.6, 42.86], [-5.14, 0.52, 40.9], [-6.71, 1.47, 40.9], [-5.84, 8.05, 40.9], [-7.81, 8.85, 38.95], [-4.89, 0.6, 38.95], [-5.15, 0.51, 37.03], [-6.72, 1.46, 37.02], [-5.83, 8.04, 37.0], [-7.78, 8.76, 34.94], [-4.9, 0.66, 35.09], [-5.13, 0.58, 33.26], [-6.72, 1.52, 33.17], [-5.72, 8.14, 33.12], [-4.15, 6.99, 50.55], [-1.19, 7.99, 50.62], [-1.43, 7.9, 48.75], [-3.06, 8.84, 48.74], [-2.17, 6.18, 48.74], [-4.12, 7.0, 46.74], [-1.2, 7.98, 46.75], [-1.45, 7.89, 44.81], [-3.02, 8.85, 44.81], [-2.15, 6.21, 44.81], [-4.12, 7.01, 42.86], [-1.21, 7.98, 42.86], [-1.45, 7.89, 40.9], [-3.02, 8.85, 40.9], [-2.15, 6.21, 40.9], [-4.12, 7.01, 38.95], [-1.21, 7.98, 38.95], [-1.46, 7.9, 37.0], [-3.03, 8.84, 36.99], [-2.14, 6.19, 36.99], [-4.09, 7.02, 34.96], [-1.2, 7.99, 35.04], [-1.51, 8.04, 33.17], [-3.06, 8.95, 33.21], [-2.09, 6.35, 33.03]], "largest_force_eV_per_A": 0.053}, "notes_on_the_results": {"warnings": ["HgCdTe₂'s bare levels, and so the dipole, are those of its partly filled plane, and may be far from a real surface's. So may the line-up, where the crystals hardly bond.", "In the slab of BaTiO₃, the elements' potentials have shifted from the bulk's by amounts that differ by 0.56 eV, and their mean places its edges.", "The joined cell has rearranged, moving an atom of Hg in HgCdTe₂ by 1.5 Å, and another search could end elsewhere.", "Alone, the slab of HgCdTe₂ has rearranged, moving an atom of Hg by 1.5 Å, much as in the joined cell. Its bare levels are that slab's, and the work is measured against it."]}, "run_times": ["structure search with the learned potential PET-MAD and D3 (189 atoms): 360 s on 16 vCPUs (AMD EPYC).", "r²SCAN+rVV10 potentials and edges of a bulk crystal in our DFT code, 2 runs (4 to 5 atoms): 4 to 17 s each on 16 vCPUs (AMD EPYC, Intel Xeon).", "HSE06 band edges of a bulk crystal in our DFT code, 2 runs (4 to 5 atoms): 8 to 19 s each on 16 vCPUs (AMD EPYC, Intel Xeon).", "r²SCAN+rVV10 relaxation of a slab in our DFT code, 5 runs (64 to 189 atoms): 93 to 2,214 s each on 16 vCPUs (Intel Xeon).", "r²SCAN+rVV10 single point of a slab in our DFT code, 5 runs (64 to 189 atoms): 47 to 565 s each on 16 vCPUs (AMD EPYC, Intel Xeon)."]}